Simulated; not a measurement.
{"formula": "ZrCu9", "space_group": "C2/m", "property": "Bader charges", "method": {"name": "r²SCAN, with Bader's analysis of the density", "program": "our DFT code", "known_error": "In our tests on over 100 crystals, our DFT code's and VASP's mean charges of an element differed by 0.01 e in the median, and by about 0.3 e at most, in perchlorates, where our DFT code's match a calculation with all the electrons."}, "notes": ["Sites are numbered by element in the order of the structure's list, and are given only where an element's atoms differ by 0.05 e or more.", "A Bader charge is not an oxidation state: in a salt it's usually smaller, and in an alloy it also counts how the atoms share the space.", "Our own script averages the atoms' charges, and gives any maximum of the density on a bond between two like atoms of a non-metal or metalloid to those atoms.", "Electrons between the atoms, as in an electride, count as an atom's unless the density has a maximum there."], "values": {"mean_charges_e": {"Zr": 1.54, "Cu": -0.17}, "charges_of_unlike_sites_e": {"Cu1": 0.01, "Cu2": -0.1, "Cu3": -0.01, "Cu4": -0.43, "Cu5": -0.24}, "mean_basin_volumes_Å3": {"Zr": 13.1, "Cu": 12.5}}, "structure": {"cell": {"a": 8.152, "b": 3.683, "c": 8.395, "beta": 90.51}, "sites": [["Zr", "2a", 0, 0, 0], ["Cu", "2d", 0, 0.5, 0.5], ["Cu", "4i", 0.0946, 0, 0.3162], ["Cu", "4i", 0.2043, 0, 0.5952], ["Cu", "4i", 0.3007, 0, 0.8786], ["Cu", "4i", 0.3918, 0, 0.2185]], "relaxed_in": "r²SCAN", "starting_structure": "a guess, made by putting other elements into a structure that a learned potential had relaxed, and scaling its cell"}, "ground_state": {"method": "r²SCAN", "program": "our DFT code", "energy_above_hull_meV_per_atom": 72, "magnetic_order": "none"}, "run_times": {"this_property": ["Our DFT code, r²SCAN single point with Bader charges (10 atoms, 648 k-points): 18 s on 16 vCPUs (AMD EPYC)."]}}